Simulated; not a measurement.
{"material": "Im-3m Nb(110) on C2/c BeP₂(11-1)", "family": "metals on semiconductors and insulators", "design": {"substrate": "BeP2", "film": "Nb", "fit": 1}, "method": "One abrupt interface between two stoichiometric slabs in vacuum, at 0 K, with the film strained to the substrate. Indices are on the axes of each space group's standard setting. Each crystal was relaxed beforehand in r²SCAN+rVV10 in VASP. The learned potential PET-MAD ranked its faces and endings, and with D3 chose the arrangement, and but for magnetic metals and some other magnets set the film's thinning and inner displacements and each slab's far face, which DFT holds as they are. r²SCAN+rVV10 in our DFT code (PAW, 480 eV, dipole correction) relaxed up to 6 Å on each side of the interface, and the same atoms of each slab alone, for up to three pairs of endings. The values are those of the pair with the highest work of separation less the cost of its two cuts, which is the potential's less what the bare slabs gain in DFT. Band edges are those of the unstrained bulk crystals in HSE06, plus any spin–orbit shift from r²SCAN in VASP, lined up by the atoms' potentials in each slab's middle, and followed to the interface along any field there.", "check_against_measurements": {"summary": "The barriers were compared with published measurements on 249 pairs, whatever face was measured and with a pair's two barriers related by its measured gap, and were 0.45 eV off for electrons and 0.53 for holes (root mean square), with the largest misses on wide gaps. Their differences between two substrates under one metal beat predicting none, though for electrons only narrowly without the gaps of over 5 eV, but those between two metals on one substrate didn't: they were 0.44 eV off against 0.38, though 70% of those measured at 0.2 eV or more had the right sign. The works were compared with those of 62 pairs, mostly from liquid drops on ceramics or glass and then raised by 28% (the median by which the solid metals' calculated surface energies exceed their liquids' measured surface tensions), and were 0.76 J/m² too high on average, most of all on nitrides, SiC and diamond, and their differences were worse than predicting none (1.04 against 0.54 J/m²). The dipole is unchecked. Where two metals' barriers were calculated to differ by 0.65 eV or more, the measured difference was typically a third of that, so a ranking of metals is the calculation's, and may not hold in real contacts. The 25 electron barriers that were calculated at 0.6 eV or less, with 1.5 eV or more for holes, were 0.5 eV too low on average. About a fifth of the library was added after this comparison: most of its magnets, ordered alloys and semimetals, every crystal of over 24 atoms, and those with Pr, Nd or a noble gas. Eleven electron barriers with those metals, seven of them Cr's, were then 0.77 eV off, or 0.43 without Cr on BN, which was 2.2 eV too low. Three more were stopped unfinished.", "properties": {"electron barrier": {"bar": "missed, with an error in a change of substrate of 0.63 eV, against a bar of 0.40 and 1.31 for predicting no change", "least_change_taken_as_resolved": "0.65 eV"}, "hole barrier": {"bar": "missed, with an error in a change of substrate of 0.80 eV, against a bar of 0.40 and 1.71 for predicting no change", "least_change_taken_as_resolved": "0.8 eV"}}, "failed": {"a barrier's change between two metals on one substrate": "an error of 0.44 eV, against a bar of 0.40 and 0.38 for predicting no change", "work of separation": "an error in a change of 1.04 J/m², against a bar of 0.45 and 0.54 for predicting no change"}}, "known_limit": "Against measurements of liquid metals on crystals with a gap, this method's works of separation did worse than predicting no change. They are those of ideal, clean faces, and can be many times the measured ones, above all on diamond, SiC and nitrides.", "warnings": ["Nothing tests how far the two crystals would react in time, or whether this interface could be grown. Other faces, endings or oxygen contents can give very different values."], "caution": "Some of these results are doubtful; see the notes after them.", "substrate": {"formula": "BeP2", "space_group": "C2/c", "lattice_lengths_A": [10.013, 10.014, 7.905], "face": "(11-1)", "cells_in_the_ending": 1, "outer_planes_before_relaxing": "Be₃P₃, BeP₅ at 0.8 Å, BeP₅ at 2.9 Å", "on_the_relaxed_bare_face": "each element's outermost atom lies at a depth of 0.0 Å for P and 0.6 Å for Be", "hse06_gap_eV": 1.55, "r2scan_rvv10_gap_without_spin_orbit_coupling_eV": 1.04, "spin_orbit_coupling_included": false, "bare_ionisation_energy_eV": 5.45, "bare_electron_affinity_eV": 3.9}, "film": {"formula": "Nb", "space_group": "Im-3m", "lattice_lengths_A": [3.294, 3.294, 3.294], "face": "(110)", "cells_in_the_ending": 1, "outer_planes_before_relaxing": "Nb, Nb at 2.3 Å", "note": "The lattice lengths are the unstrained crystal's, and the bare levels the strained film's.", "bare_work_function_eV": 4.67}, "fit": "17 cells of Nb(110) on 2 of BeP₂(11-1), with [3-35] along [101], in 130.2 Å² and 277 atoms; the film is strained by +1.7% and −1.8% in the plane and +0.2% along its normal", "values": {"electron_barrier_eV": 0.77, "hole_barrier_eV": 0.78, "work_of_separation_J_per_m2": 2.58, "shortest_distance_across_A": 2.39, "interface_dipole_eV": -0.0}, "standard_errors": {}, "definitions": {"electron_barrier_eV": "The substrate's conduction edge less the Fermi level.", "hole_barrier_eV": "The Fermi level less the substrate's valence edge.", "work_of_separation_J_per_m2": "The energy to part the interface into two relaxed slabs, with the film still strained.", "shortest_distance_across_A": "The shortest distance between an atom of the substrate and one of the film.", "interface_dipole_eV": "How far joining raises the film's levels against the substrate's, from where a common vacuum level puts them."}, "search": ["the learned potential PET-MAD, with D3's dispersion, relaxed 32 placings, and has a work of separation of 2.59 J/m² for this one", "BeP₂ ends, before relaxing and in one cell of its face, in Be₃P₃, BeP₅ at 0.8 Å, BeP₅ at 2.9 Å"], "other_endings": [], "bonding": "shortest distance across 2.39 Å (Nb–P, the film's atom first); contacts within 1.17 times their covalent radii and 0.7 Å of both atoms' shortest: Nb–P 23.0 per nm² at 2.39–3.17 Å, Nb–Be 11.5 per nm² at 2.55–3.01 Å", "structure": {"cell_A": [[-5.315, 9.193, 0.0], [-8.847, -9.193, 0.0], [0.0, 0.0, 46.08]], "symbols": "P Be P P Be Be P P P P P Be Be P P P P P Be Be P P Be P P Be P P Be Be P P P P P Be Be P P P P P Be Be P P Be P P Be P P Be Be P P P P P Be Be P P P P P Be Be P P Be P P Be P P Be Be P P P P P Be Be P P P P P Be Be P P Be P P Be P P Be Be P P P P P Be Be P P P P P Be Be P P Be P P Be P P Be Be P P P P P Be Be P P P P P Be Be P P Be P P Be P P Be Be P P P P P Be Be P P P P P Be Be P P Be P P Be P P Be Be P P P P P Be Be P P P P P Be Be P P Be P Nb Nb Nb Nb Nb Nb Nb Nb Nb Nb Nb Nb Nb Nb Nb Nb Nb Nb Nb Nb Nb Nb Nb Nb Nb Nb Nb Nb Nb Nb Nb Nb Nb Nb Nb Nb Nb Nb Nb Nb Nb Nb Nb Nb Nb Nb Nb Nb Nb Nb Nb Nb Nb Nb Nb Nb Nb Nb Nb Nb Nb Nb Nb Nb Nb Nb Nb Nb Nb Nb Nb Nb Nb Nb Nb Nb Nb Nb Nb Nb Nb Nb Nb Nb Nb", "substrate_atoms": 192, "positions_from_the_learned_potential_A": [[-8.82, -2.09, 6.8], [-10.64, -5.07, 7.4], [-12.46, -2.12, 6.8], [-5.34, 4.03, 6.8], [-3.58, 0.93, 7.49], [-8.85, -8.27, 7.49], [-3.6, 3.04, 7.7], [-8.83, -6.16, 7.71], [-8.87, -0.11, 7.72], [-10.63, -3.01, 7.63], [-12.41, -0.15, 7.7], [-5.34, 6.04, 7.67], [-10.63, -3.08, 9.8], [-3.58, 3.06, 9.93], [-5.33, 6.08, 9.82], [-8.83, -6.18, 9.94], [-8.83, -0.02, 9.96], [-12.42, -0.04, 9.95], [-1.8, 2.08, 10.57], [-5.3, 2.05, 10.61], [-10.62, -1.11, 10.63], [-3.53, 5.12, 10.65], [-5.33, 8.05, 10.65], [-8.89, -4.1, 10.65], [-1.74, 2.02, 12.76], [-10.62, -0.97, 12.77], [-5.35, 2.01, 12.77], [-5.33, 8.18, 12.79], [-3.57, 5.04, 12.83], [-8.84, -4.16, 12.84], [-12.37, -2.07, 13.47], [-8.89, -2.08, 13.49], [-10.64, -5.1, 13.51], [-3.54, 1.02, 13.52], [-5.31, 4.06, 13.53], [-8.86, -8.22, 13.56], [-3.54, 1.04, 15.63], [-12.41, -2.06, 15.67], [-8.86, -8.2, 15.68], [-8.84, -2.08, 15.69], [-10.59, -5.1, 15.71], [-5.35, 4.07, 15.72], [-10.64, -3.02, 16.36], [-5.3, 6.16, 16.37], [-3.54, 3.02, 16.41], [-5.28, 0.0, 16.43], [-8.86, -6.22, 16.43], [-8.89, -0.01, 16.44], [-10.59, -3.08, 18.54], [-3.54, 3.13, 18.54], [-5.35, 6.1, 18.55], [-8.86, -6.11, 18.57], [-12.42, -0.05, 18.6], [-8.83, -0.07, 18.62], [-5.29, 2.03, 19.25], [-1.81, 2.01, 19.27], [-10.64, -1.01, 19.28], [-3.54, 5.11, 19.3], [-5.31, 8.16, 19.3], [-8.86, -4.13, 19.34], [-3.54, 5.13, 21.41], [-5.33, 2.04, 21.45], [-8.86, -4.11, 21.45], [-1.76, 2.01, 21.47], [-10.59, -1.01, 21.49], [-5.35, 8.17, 21.5], [-3.56, 1.07, 22.13], [-8.83, -8.13, 22.15], [-12.38, -2.08, 22.18], [-5.28, 4.1, 22.21], [-8.86, -2.12, 22.21], [-10.66, -5.11, 22.22], [-3.5, 1.05, 24.26], [-12.33, -2.04, 24.35], [-8.87, -8.2, 24.29], [-8.96, -1.99, 24.39], [-5.36, 4.05, 24.37], [-10.57, -5.09, 24.36], [-5.31, 6.1, 25.04], [-10.65, -3.12, 25.16], [-3.53, 3.13, 24.94], [-5.26, 0.03, 25.09], [-8.81, -6.13, 24.95], [-8.88, -0.05, 25.32], [-5.11, 0.07, 27.18], [-5.34, 6.07, 27.3], [-8.86, -0.38, 27.71], [-10.57, -3.74, 28.52], [-3.43, 3.07, 27.13], [-8.83, -6.01, 27.12], [-3.66, 4.98, 27.88], [-8.55, -4.11, 27.96], [-5.19, 2.06, 27.91], [-5.39, 8.2, 27.94], [-1.66, 2.14, 27.91], [-11.43, -0.99, 28.43], [-7.06, 7.1, 6.8], [-8.87, 4.13, 7.4], [-5.38, -2.12, 6.8], [-7.11, -5.17, 6.8], [-10.66, 0.93, 7.49], [-7.09, 0.93, 7.49], [-10.68, 3.04, 7.7], [-7.06, 3.03, 7.71], [-1.79, -0.11, 7.72], [-3.55, -3.01, 7.63], [-5.33, -0.15, 7.7], [-7.1, -3.16, 7.67], [-3.55, -3.08, 9.8], [-10.66, 3.06, 9.93], [-7.1, -3.12, 9.82], [-7.06, 3.02, 9.94], [-1.75, -0.02, 9.96], [-5.34, -0.04, 9.95], [-8.88, 2.08, 10.57], [-7.06, -7.15, 10.61], [-3.54, -1.11, 10.63], [-5.29, -4.07, 10.65], [-7.09, -1.15, 10.65], [-7.12, 5.1, 10.65], [-8.82, 2.02, 12.76], [-3.54, -0.97, 12.77], [-7.11, -7.19, 12.77], [-7.09, -1.01, 12.79], [-5.34, -4.15, 12.83], [-7.07, 5.03, 12.84], [-5.29, -2.07, 13.47], [-7.12, 7.11, 13.49], [-8.87, 4.09, 13.51], [-10.62, 1.02, 13.52], [-7.07, -5.13, 13.53], [-7.09, 0.97, 13.56], [-10.62, 1.04, 15.63], [-5.33, -2.06, 15.67], [-7.09, 0.99, 15.68], [-7.07, 7.11, 15.69], [-8.83, 4.09, 15.71], [-7.11, -5.12, 15.72], [-3.56, -3.02, 16.36], [-7.06, -3.04, 16.37], [-10.62, 3.02, 16.41], [-12.37, 0.0, 16.43], [-7.09, 2.98, 16.43], [-1.81, -0.01, 16.44], [-3.51, -3.08, 18.54], [-10.62, 3.13, 18.54], [-7.11, -3.09, 18.55], [-7.09, 3.08, 18.57], [-5.34, -0.05, 18.6], [-1.75, -0.07, 18.62], [-7.05, -7.16, 19.25], [-8.89, 2.01, 19.27], [-3.56, -1.01, 19.28], [-5.3, -4.08, 19.3], [-7.07, -1.03, 19.3], [-7.09, 5.07, 19.34], [-5.31, -4.06, 21.41], [-7.09, -7.15, 21.45], [-7.09, 5.09, 21.45], [-8.84, 2.01, 21.47], [-3.51, -1.01, 21.49], [-7.11, -1.02, 21.5], [-10.64, 1.07, 22.13], [-7.06, 1.06, 22.15], [-5.3, -2.08, 22.18], [-7.05, -5.1, 22.21], [-7.09, 7.07, 22.21], [-8.89, 4.08, 22.22], [-10.57, 1.04, 24.4], [-5.31, -1.94, 24.3], [-7.14, 0.98, 24.4], [-7.09, 7.19, 24.36], [-7.08, -5.11, 24.36], [-8.86, 3.99, 24.39], [-7.08, -3.0, 24.94], [-3.59, -3.11, 24.96], [-10.67, 3.1, 25.14], [-12.39, -0.02, 25.08], [-7.09, 3.06, 25.09], [-1.79, 0.03, 25.07], [-12.56, 0.11, 27.15], [-7.0, -3.05, 27.15], [-1.79, 0.1, 27.22], [-3.49, -3.13, 27.15], [-10.45, 3.07, 27.46], [-7.09, 3.0, 27.33], [-5.29, -3.98, 27.86], [-7.16, 5.09, 27.94], [-7.11, -7.13, 27.97], [-6.66, -1.05, 28.01], [-8.77, 1.72, 27.83], [-3.44, -1.09, 27.97], [-5.91, 4.47, 39.28], [-7.47, 5.01, 37.05], [-5.91, 4.46, 34.71], [-7.46, 5.03, 32.3], [-5.75, 4.51, 29.98], [-8.31, 2.85, 39.28], [-9.87, 3.39, 37.05], [-8.31, 2.84, 34.71], [-9.85, 3.39, 32.28], [-8.21, 3.06, 29.95], [-3.72, -3.64, 39.28], [-5.28, -3.1, 37.05], [-3.72, -3.65, 34.71], [-5.27, -3.13, 32.35], [-3.7, -3.58, 29.94], [-4.45, -0.94, 39.28], [-6.01, -0.4, 37.05], [-4.45, -0.94, 34.71], [-6.06, -0.42, 32.43], [-4.64, -0.93, 30.1], [-5.18, 1.77, 39.28], [-6.74, 2.31, 37.05], [-5.18, 1.76, 34.71], [-6.8, 2.36, 32.4], [-5.22, 1.75, 30.31], [-10.7, 1.23, 39.28], [-12.26, 1.76, 37.05], [-10.7, 1.22, 34.71], [-12.22, 1.74, 32.3], [-10.58, 1.24, 29.82], [-6.12, -5.26, 39.28], [-7.68, -4.72, 37.05], [-6.12, -5.27, 34.71], [-7.59, -4.81, 32.46], [-6.1, -5.35, 29.95], [-6.85, -2.56, 39.28], [-8.41, -2.02, 37.05], [-6.85, -2.57, 34.71], [-8.36, -2.01, 32.41], [-6.81, -2.73, 30.04], [-7.58, 0.14, 39.28], [-9.14, 0.68, 37.05], [-7.58, 0.14, 34.71], [-9.15, 0.72, 32.28], [-7.63, 0.21, 29.97], [-13.1, -0.4, 39.28], [-0.5, 0.14, 37.05], [-13.09, -0.4, 34.71], [-0.52, 0.14, 32.36], [-13.12, -0.32, 30.1], [-8.51, -6.88, 39.28], [-10.07, -6.35, 37.05], [-8.51, -6.89, 34.71], [-10.09, -6.4, 32.38], [-8.61, -6.89, 30.01], [-9.24, -4.18, 39.28], [-10.8, -3.64, 37.05], [-9.24, -4.19, 34.71], [-10.81, -3.62, 32.45], [-9.18, -4.28, 30.42], [-9.97, -1.48, 39.28], [-11.53, -0.94, 37.05], [-9.97, -1.48, 34.71], [-11.48, -0.89, 32.37], [-9.79, -1.53, 30.03], [-6.64, 7.17, 39.28], [-2.89, -1.48, 37.05], [-6.64, 7.17, 34.71], [-2.91, -1.51, 32.34], [-6.63, 7.16, 30.02], [-2.06, 0.69, 39.28], [-3.62, 1.22, 37.05], [-2.06, 0.68, 34.71], [-3.61, 1.18, 32.43], [-2.15, 0.65, 29.99], [-2.79, 3.39, 39.28], [-4.35, 3.93, 37.05], [-2.79, 3.38, 34.71], [-4.35, 3.94, 32.36], [-2.8, 3.37, 29.99], [-12.37, -3.1, 39.28], [-5.08, 6.63, 37.05], [-12.36, -3.11, 34.71], [-5.09, 6.67, 32.38], [-12.3, -3.01, 30.15]], "relaxed_positions_A": [[-8.82, -2.09, 6.8], [-10.64, -5.07, 7.4], [-12.46, -2.12, 6.8], [-5.34, 4.03, 6.8], [-3.58, 0.93, 7.49], [-8.85, -8.27, 7.49], [-3.6, 3.04, 7.7], [-8.83, -6.16, 7.71], [-8.87, -0.11, 7.72], [-10.63, -3.01, 7.63], [-12.41, -0.15, 7.7], [-5.34, 6.04, 7.67], [-10.63, -3.08, 9.8], [-3.58, 3.06, 9.93], [-5.33, 6.08, 9.82], [-8.83, -6.18, 9.94], [-8.83, -0.02, 9.96], [-12.42, -0.04, 9.95], [-1.8, 2.08, 10.57], [-5.3, 2.05, 10.61], [-10.62, -1.11, 10.63], [-3.53, 5.12, 10.65], [-5.33, 8.05, 10.65], [-8.89, -4.1, 10.65], [-1.74, 2.02, 12.76], [-10.62, -0.97, 12.77], [-5.35, 2.01, 12.77], [-5.33, 8.18, 12.79], [-3.57, 5.04, 12.83], [-8.84, -4.16, 12.84], [-12.37, -2.07, 13.47], [-8.89, -2.08, 13.49], [-10.64, -5.1, 13.51], [-3.54, 1.02, 13.52], [-5.31, 4.06, 13.53], [-8.86, -8.22, 13.56], [-3.54, 1.04, 15.63], [-12.41, -2.06, 15.67], [-8.86, -8.2, 15.68], [-8.84, -2.08, 15.69], [-10.59, -5.1, 15.71], [-5.35, 4.07, 15.72], [-10.64, -3.02, 16.36], [-5.3, 6.16, 16.37], [-3.54, 3.02, 16.41], [-5.28, 0.0, 16.43], [-8.86, -6.22, 16.43], [-8.89, -0.01, 16.44], [-10.59, -3.08, 18.54], [-3.54, 3.13, 18.54], [-5.35, 6.1, 18.55], [-8.86, -6.11, 18.57], [-12.42, -0.05, 18.6], [-8.83, -0.07, 18.62], [-5.29, 2.03, 19.25], [-1.81, 2.01, 19.27], [-10.64, -1.01, 19.28], [-3.54, 5.11, 19.3], [-5.31, 8.16, 19.3], [-8.86, -4.13, 19.34], [-3.54, 5.13, 21.41], [-5.33, 2.04, 21.45], [-8.86, -4.11, 21.45], [-1.76, 2.01, 21.47], [-10.59, -1.01, 21.49], [-5.35, 8.17, 21.5], [-3.56, 1.07, 22.13], [-8.83, -8.13, 22.15], [-12.38, -2.08, 22.18], [-5.28, 4.1, 22.21], [-8.86, -2.12, 22.21], [-10.66, -5.11, 22.22], [-3.51, 1.05, 24.27], [-12.3, -2.07, 24.44], [-8.86, -8.26, 24.28], [-8.84, -1.98, 24.36], [-5.35, 4.05, 24.38], [-10.56, -5.14, 24.33], [-5.29, 6.1, 25.09], [-10.47, -3.17, 25.21], [-3.53, 3.13, 24.96], [-5.3, 0.04, 25.08], [-8.83, -6.19, 24.91], [-8.88, -0.04, 25.28], [-5.27, 0.1, 27.17], [-5.42, 6.09, 27.37], [-8.94, -0.33, 27.81], [-10.69, -3.76, 28.63], [-3.53, 3.06, 27.16], [-8.97, -5.96, 27.07], [-3.8, 4.92, 28.02], [-9.34, -3.79, 27.03], [-5.36, 2.12, 27.94], [-5.48, 8.22, 28.07], [-1.73, 2.13, 27.94], [-11.49, -0.92, 28.56], [-7.06, 7.1, 6.8], [-8.87, 4.13, 7.4], [-5.38, -2.12, 6.8], [-7.11, -5.17, 6.8], [-10.66, 0.93, 7.49], [-7.09, 0.93, 7.49], [-10.68, 3.04, 7.7], [-7.06, 3.03, 7.71], [-1.79, -0.11, 7.72], [-3.55, -3.01, 7.63], [-5.33, -0.15, 7.7], [-7.1, -3.16, 7.67], [-3.55, -3.08, 9.8], [-10.66, 3.06, 9.93], [-7.1, -3.12, 9.82], [-7.06, 3.02, 9.94], [-1.75, -0.02, 9.96], [-5.34, -0.04, 9.95], [-8.88, 2.08, 10.57], [-7.06, -7.15, 10.61], [-3.54, -1.11, 10.63], [-5.29, -4.07, 10.65], [-7.09, -1.15, 10.65], [-7.12, 5.1, 10.65], [-8.82, 2.02, 12.76], [-3.54, -0.97, 12.77], [-7.11, -7.19, 12.77], [-7.09, -1.01, 12.79], [-5.34, -4.15, 12.83], [-7.07, 5.03, 12.84], [-5.29, -2.07, 13.47], [-7.12, 7.11, 13.49], [-8.87, 4.09, 13.51], [-10.62, 1.02, 13.52], [-7.07, -5.13, 13.53], [-7.09, 0.97, 13.56], [-10.62, 1.04, 15.63], [-5.33, -2.06, 15.67], [-7.09, 0.99, 15.68], [-7.07, 7.11, 15.69], [-8.83, 4.09, 15.71], [-7.11, -5.12, 15.72], [-3.56, -3.02, 16.36], [-7.06, -3.04, 16.37], [-10.62, 3.02, 16.41], [-12.37, 0.0, 16.43], [-7.09, 2.98, 16.43], [-1.81, -0.01, 16.44], [-3.51, -3.08, 18.54], [-10.62, 3.13, 18.54], [-7.11, -3.09, 18.55], [-7.09, 3.08, 18.57], [-5.34, -0.05, 18.6], [-1.75, -0.07, 18.62], [-7.05, -7.16, 19.25], [-8.89, 2.01, 19.27], [-3.56, -1.01, 19.28], [-5.3, -4.08, 19.3], [-7.07, -1.03, 19.3], [-7.09, 5.07, 19.34], [-5.31, -4.06, 21.41], [-7.09, -7.15, 21.45], [-7.09, 5.09, 21.45], [-8.84, 2.01, 21.47], [-3.51, -1.01, 21.49], [-7.11, -1.02, 21.5], [-10.64, 1.07, 22.13], [-7.06, 1.06, 22.15], [-5.3, -2.08, 22.18], [-7.05, -5.1, 22.21], [-7.09, 7.07, 22.21], [-8.89, 4.08, 22.22], [-10.59, 1.0, 24.4], [-5.28, -1.95, 24.32], [-7.16, 1.0, 24.38], [-7.07, 7.18, 24.36], [-7.1, -5.13, 24.35], [-8.86, 4.01, 24.37], [-7.02, -3.04, 24.98], [-3.57, -3.1, 24.98], [-10.68, 3.1, 25.06], [-12.4, -0.03, 25.15], [-7.1, 3.08, 25.06], [-1.79, -0.0, 25.05], [-12.62, 0.2, 27.26], [-7.24, -3.12, 27.21], [-1.83, 0.12, 27.18], [-3.59, -3.07, 27.2], [-10.51, 3.11, 27.33], [-7.22, 3.08, 27.29], [-5.38, -3.98, 27.92], [-7.24, 5.12, 28.01], [-7.15, -6.95, 27.98], [-6.79, -1.08, 27.99], [-8.89, 1.82, 27.92], [-3.57, -0.95, 27.89], [-5.88, 4.39, 39.34], [-7.44, 4.93, 37.12], [-5.88, 4.38, 34.77], [-7.42, 4.94, 32.45], [-5.76, 4.42, 30.09], [-8.28, 2.77, 39.34], [-9.84, 3.3, 37.12], [-8.27, 2.76, 34.77], [-9.82, 3.33, 32.42], [-8.18, 2.97, 30.18], [-3.69, -3.72, 39.34], [-5.25, -3.19, 37.12], [-3.69, -3.73, 34.77], [-5.26, -3.21, 32.44], [-3.7, -3.68, 30.08], [-4.42, -1.02, 39.34], [-5.98, -0.48, 37.12], [-4.42, -1.03, 34.77], [-6.03, -0.5, 32.5], [-4.57, -1.05, 30.14], [-5.15, 1.68, 39.34], [-6.71, 2.22, 37.12], [-5.15, 1.68, 34.77], [-6.73, 2.24, 32.48], [-5.16, 1.64, 30.34], [-10.67, 1.14, 39.34], [-12.23, 1.68, 37.12], [-10.67, 1.14, 34.77], [-12.2, 1.69, 32.45], [-10.55, 1.14, 30.03], [-6.08, -5.35, 39.34], [-7.64, -4.81, 37.12], [-6.08, -5.35, 34.77], [-7.6, -4.85, 32.49], [-6.03, -5.44, 30.05], [-6.81, -2.64, 39.34], [-8.37, -2.1, 37.12], [-6.81, -2.65, 34.77], [-8.35, -2.12, 32.47], [-6.76, -2.74, 30.05], [-7.54, 0.06, 39.34], [-9.1, 0.6, 37.12], [-7.54, 0.06, 34.77], [-9.1, 0.64, 32.43], [-7.62, 0.14, 30.07], [-13.06, -0.48, 39.34], [-0.46, 0.06, 37.12], [-13.06, -0.49, 34.77], [-0.51, 0.07, 32.46], [-13.18, -0.38, 30.28], [-8.48, -6.97, 39.34], [-10.04, -6.43, 37.12], [-8.48, -6.97, 34.77], [-10.08, -6.45, 32.43], [-8.58, -6.97, 30.06], [-9.21, -4.26, 39.34], [-10.77, -3.73, 37.12], [-9.21, -4.27, 34.77], [-10.74, -3.73, 32.5], [-9.06, -4.34, 30.3], [-9.94, -1.56, 39.34], [-11.5, -1.02, 37.12], [-9.94, -1.57, 34.77], [-11.47, -0.97, 32.51], [-9.81, -1.58, 30.13], [-6.61, 7.09, 39.34], [-2.86, -1.56, 37.12], [-6.61, 7.09, 34.77], [-2.88, -1.61, 32.44], [-6.6, 7.01, 30.16], [-2.03, 0.6, 39.34], [-3.59, 1.14, 37.12], [-2.02, 0.6, 34.77], [-3.58, 1.08, 32.48], [-2.12, 0.51, 29.99], [-2.76, 3.31, 39.34], [-4.32, 3.84, 37.12], [-2.75, 3.3, 34.77], [-4.3, 3.83, 32.45], [-2.77, 3.29, 30.09], [-12.33, -3.18, 39.34], [-5.05, 6.55, 37.12], [-12.33, -3.19, 34.77], [-5.06, 6.57, 32.49], [-12.37, -3.06, 30.25]], "largest_force_eV_per_A": 0.048}, "notes_on_the_results": {"warnings": ["The joined cell has rearranged, moving an atom of P in BeP₂ by 1.5 Å, and another search could end elsewhere.", "The crystals have begun to react or mix, and the values include that. These atoms have lost at least half of their shortest bonds to their own crystal, and are bonded to the other: 1 P of BeP₂ (from P to Nb)."]}, "run_times": ["structure search with the learned potential PET-MAD and D3 (277 atoms): 767 s on 16 vCPUs (Intel Xeon).", "r²SCAN+rVV10 potentials and edges of a bulk crystal in our DFT code (24 atoms): 6 s on 16 vCPUs (AMD EPYC).", "HSE06 band edges of a bulk crystal in our DFT code (24 atoms): 12 s on 16 vCPUs (AMD EPYC).", "r²SCAN+rVV10 relaxation of a slab in our DFT code, 3 runs (85 to 277 atoms): 152 to 2,099 s each on 16 vCPUs (Intel Xeon).", "r²SCAN+rVV10 single point of a slab in our DFT code (277 atoms): 516 s on 60 vCPUs (Intel Xeon).", "r²SCAN+rVV10 single point of a slab in our DFT code, 2 runs (85 to 192 atoms): 119 to 335 s each on 16 vCPUs (Intel Xeon)."]}